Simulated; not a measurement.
{"material": "amorphous Si₉₅Sc₅ oxynitride with 33% N", "family": "silicate, aluminate and oxynitride glasses", "design": {"Al": 0, "Mg": 0, "Sr": 0, "La": 0, "Y": 0, "Sc": 5, "Ta": 0, "Ti": 0, "nitrogen": 33}, "nominal_atomic_percent": {"Si": 35.25, "Sc": 1.85, "O": 42.14, "N": 20.76}, "method": "One small cell of this glass, which a learned potential quenched from the melt. r²SCAN in the DFT code relaxed the atoms without spin, in a cell whose volume the potential had set, and HSE06 was run on the result. A gap lies between a cell's highest filled and lowest empty levels at Γ, so tail and defect states count. The formation energy is from the elements' crystals and O₂ and N₂ molecules, with no correction. The quench is many orders of magnitude faster than any real melt's, and the glass has no hydrogen or pores, so a deposited film may be denser or lighter. This composition may crystallise, unmix or lose nitrogen when it is really melted.", "check_against_measurements": "None of these values has been checked against measurements.", "atoms_in_the_cell": {"N": 16, "O": 33, "Sc": 2, "Si": 27}, "shows_crystalline_order": false, "formation_energy_ev_per_atom": -2.206, "r2scan_gap_ev": 3.284, "hse06_gap_ev": 4.24, "relaxation": {"converged": true, "steps": 16, "energy_change_ev": -0.37, "largest_force_left_ev_per_angstrom": 0.035}, "structure_from_the_learned_potential": {"cubic_cell_side_angstrom": 10.005, "positions_angstrom": {"N": [[3.383, 0.958, 4.698], [9.902, 1.363, 8.756], [4.943, 3.953, 8.452], [1.53, 0.743, 1.188], [8.19, 9.567, 3.687], [0.043, 4.06, 8.249], [9.884, 8.925, 7.419], [2.511, 4.551, 6.969], [2.878, 7.68, 7.901], [5.85, 9.811, 5.227], [7.569, 7.61, 5.97], [3.624, 8.009, 4.878], [5.008, 2.82, 3.297], [5.067, 5.999, 6.43], [3.334, 6.298, 2.226], [9.87, 4.292, 5.447]], "O": [[1.849, 8.278, 0.204], [1.25, 4.569, 1.929], [7.589, 3.109, 8.791], [8.304, 7.51, 8.908], [4.507, 8.947, 0.111], [9.561, 8.977, 1.431], [7.529, 7.5, 1.554], [2.143, 5.32, 9.654], [8.277, 2.504, 4.056], [9.388, 3.198, 0.705], [2.674, 0.341, 8.823], [0.532, 1.062, 4.009], [1.982, 5.932, 4.573], [6.821, 9.888, 1.305], [2.235, 3.114, 4.689], [6.133, 3.402, 0.839], [4.59, 3.311, 5.87], [5.07, 8.51, 7.283], [7.253, 5.024, 4.778], [8.82, 0.911, 6.014], [5.128, 1.134, 7.623], [4.689, 9.415, 2.783], [1.322, 1.207, 6.492], [6.8, 5.595, 9.778], [0.168, 6.333, 7.026], [9.347, 5.867, 0.571], [1.723, 8.343, 2.904], [4.668, 1.385, 0.926], [3.593, 3.758, 1.109], [7.758, 5.243, 7.17], [2.15, 2.708, 9.121], [8.855, 4.705, 2.842], [7.278, 9.63, 7.679]], "Sc": [[0.88, 7.376, 8.457], [4.157, 2.059, 8.964]], "Si": [[2.666, 5.111, 1.297], [9.365, 4.963, 6.98], [4.305, 9.529, 4.381], [8.048, 9.015, 1.982], [4.328, 4.498, 6.969], [8.937, 1.06, 4.388], [9.959, 0.576, 7.198], [9.155, 2.882, 9.124], [1.201, 9.161, 1.549], [6.801, 5.977, 6.044], [8.297, 8.365, 7.491], [1.738, 4.212, 8.496], [7.205, 8.876, 4.885], [1.618, 4.595, 5.413], [9.719, 4.564, 1.51], [4.01, 7.484, 6.58], [2.694, 7.091, 3.552], [4.859, 2.926, 1.71], [5.825, 9.882, 6.991], [7.935, 6.623, 0.232], [8.546, 4.113, 4.301], [3.143, 8.772, 9.198], [1.433, 1.224, 9.633], [4.069, 2.567, 4.557], [1.782, 1.449, 4.966], [6.362, 4.069, 9.373], [5.181, 9.858, 1.308]]}}, "structure_relaxed_by_dft": {"cubic_cell_side_angstrom": 10.005, "positions_angstrom": {"N": [[3.398, 0.971, 4.7], [9.879, 1.38, 8.679], [4.939, 3.982, 8.437], [1.466, 0.755, 1.16], [8.144, 9.611, 3.577], [0.047, 4.093, 8.242], [9.847, 8.881, 7.575], [2.531, 4.557, 6.958], [2.88, 7.684, 7.897], [5.91, 9.903, 5.321], [7.6, 7.71, 6.031], [3.669, 8.033, 4.883], [5.063, 2.856, 3.31], [5.097, 6.036, 6.431], [3.293, 6.31, 2.218], [9.877, 4.323, 5.438]], "O": [[1.83, 8.285, 0.2], [1.268, 4.504, 1.899], [7.593, 3.125, 8.687], [8.152, 7.457, 8.961], [4.461, 8.927, 0.152], [9.532, 8.946, 1.396], [7.501, 7.444, 1.61], [2.155, 5.31, 9.639], [8.26, 2.512, 4.155], [9.356, 3.183, 0.659], [2.648, 0.335, 8.801], [0.526, 1.159, 3.913], [2.014, 5.944, 4.573], [6.802, 9.842, 1.215], [2.258, 3.124, 4.694], [6.08, 3.178, 0.698], [4.624, 3.337, 5.868], [5.057, 8.546, 7.325], [7.282, 5.093, 4.764], [8.69, 0.462, 5.79], [5.136, 1.171, 7.746], [4.775, 9.414, 2.837], [1.155, 1.151, 6.361], [6.812, 5.48, 9.902], [0.241, 6.352, 6.993], [9.363, 5.86, 0.575], [1.716, 8.396, 2.913], [4.563, 1.325, 1.016], [3.631, 3.751, 1.092], [7.788, 5.308, 7.158], [2.145, 2.707, 9.114], [8.858, 4.646, 2.815], [7.28, 9.678, 7.759]], "Sc": [[0.949, 7.305, 8.492], [4.178, 2.118, 9.079]], "Si": [[2.684, 5.102, 1.296], [9.391, 5.019, 6.971], [4.4, 9.556, 4.427], [8.012, 8.977, 1.935], [4.348, 4.521, 6.954], [8.94, 1.051, 4.204], [9.917, 0.477, 7.195], [9.144, 2.892, 9.073], [1.176, 9.172, 1.535], [6.841, 6.07, 6.032], [8.248, 8.35, 7.61], [1.752, 4.206, 8.478], [7.45, 9.189, 5.103], [1.622, 4.621, 5.402], [9.739, 4.533, 1.482], [4.039, 7.51, 6.585], [2.708, 7.128, 3.537], [4.852, 2.88, 1.725], [5.81, 9.928, 7.08], [7.91, 6.565, 0.296], [8.553, 4.144, 4.304], [3.122, 8.773, 9.215], [1.409, 1.213, 9.599], [4.095, 2.59, 4.555], [1.782, 1.467, 4.902], [6.363, 4.027, 9.34], [5.165, 9.826, 1.324]]}}, "run_times": ["a learned potential's quench at 7 K/ps in LAMMPS, 4 melts to a run, 4 runs (396 to 399 atoms): 4,811 to 4,943 s each on 4 vCPUs (AMD EPYC).", "a learned potential's quench of 6 small cells in LAMMPS (81 atoms): 201 s on 4 vCPUs (Intel Xeon).", "r²SCAN relaxation, 6 runs (78 to 81 atoms): 22 to 87 s each on 16 vCPUs (AMD EPYC, Intel Xeon).", "r²SCAN single point, 6 runs (78 to 81 atoms): 6 to 14 s each on 16 vCPUs (AMD EPYC, Intel Xeon).", "HSE06 single point, 6 runs (78 to 81 atoms): 13 to 37 s each on 16 vCPUs (AMD EPYC, Intel Xeon)."]}